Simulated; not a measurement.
{"material": "I4/mmm NbGa₃(001) on P-3m1 BaMg₂As₂(0001)", "family": "metals on semiconductors and insulators", "design": {"substrate": "BaMg2As2", "film": "NbGa3", "fit": 1}, "method": "One abrupt interface between two stoichiometric slabs in vacuum, at 0 K, with the film strained to the substrate. Indices are on the axes of each space group's standard setting. Each crystal was relaxed beforehand in r²SCAN+rVV10 in VASP. The learned potential PET-MAD ranked its faces and endings, and with D3 chose the arrangement, and but for magnetic metals and some other magnets set the film's thinning and inner displacements and each slab's far face, which DFT holds as they are. r²SCAN+rVV10 in our DFT code (PAW, 480 eV, dipole correction) relaxed up to 6 Å on each side of the interface, and the same atoms of each slab alone, for up to three pairs of endings. The values are those of the pair with the highest work of separation less the cost of its two cuts, which is the potential's less what the bare slabs gain in DFT. Band edges are those of the unstrained bulk crystals in HSE06, plus any spin–orbit shift from r²SCAN in VASP, lined up by the atoms' potentials in each slab's middle, and followed to the interface along any field there.", "check_against_measurements": {"summary": "The barriers were compared with published measurements on 249 pairs, whatever face was measured and with a pair's two barriers related by its measured gap, and were 0.45 eV off for electrons and 0.53 for holes (root mean square), with the largest misses on wide gaps. Their differences between two substrates under one metal beat predicting none, though for electrons only narrowly without the gaps of over 5 eV, but those between two metals on one substrate didn't: they were 0.44 eV off against 0.38, though 70% of those measured at 0.2 eV or more had the right sign. The works were compared with those of 62 pairs, mostly from liquid drops on ceramics or glass and then raised by 28% (the median by which the solid metals' calculated surface energies exceed their liquids' measured surface tensions), and were 0.76 J/m² too high on average, most of all on nitrides, SiC and diamond, and their differences were worse than predicting none (1.04 against 0.54 J/m²). The dipole is unchecked. Where two metals' barriers were calculated to differ by 0.65 eV or more, the measured difference was typically a third of that, so a ranking of metals is the calculation's, and may not hold in real contacts. The 25 electron barriers that were calculated at 0.6 eV or less, with 1.5 eV or more for holes, were 0.5 eV too low on average. About a fifth of the library was added after this comparison: most of its magnets, ordered alloys and semimetals, every crystal of over 24 atoms, and those with Pr, Nd or a noble gas. Eleven electron barriers with those metals, seven of them Cr's, were then 0.77 eV off, or 0.43 without Cr on BN, which was 2.2 eV too low. Three more were stopped unfinished.", "properties": {"electron barrier": {"bar": "missed, with an error in a change of substrate of 0.63 eV, against a bar of 0.40 and 1.31 for predicting no change", "least_change_taken_as_resolved": "0.65 eV"}, "hole barrier": {"bar": "missed, with an error in a change of substrate of 0.80 eV, against a bar of 0.40 and 1.71 for predicting no change", "least_change_taken_as_resolved": "0.8 eV"}}, "failed": {"a barrier's change between two metals on one substrate": "an error of 0.44 eV, against a bar of 0.40 and 0.38 for predicting no change", "work of separation": "an error in a change of 1.04 J/m², against a bar of 0.45 and 0.54 for predicting no change"}}, "known_limit": "Against measurements of liquid metals on crystals with a gap, this method's works of separation did worse than predicting no change. They are those of ideal, clean faces, and can be many times the measured ones, above all on diamond, SiC and nitrides.", "warnings": ["Nothing tests how far the two crystals would react in time, or whether this interface could be grown. Other faces, endings or oxygen contents can give very different values."], "substrate": {"formula": "BaMg2As2", "space_group": "P-3m1", "lattice_lengths_A": [4.468, 4.468, 7.729], "face": "(0001)", "cells_in_the_ending": 1, "outer_planes_before_relaxing": "Mg, As at 0.8 Å, Ba at 2.9 Å", "on_the_relaxed_bare_face": "each element's outermost atom lies at a depth of 0.0 Å for Mg, 0.6 Å for As and 2.8 Å for Ba", "hse06_gap_eV": 1.57, "r2scan_rvv10_gap_without_spin_orbit_coupling_eV": 1.4, "spin_orbit_coupling_included": true, "bare_ionisation_energy_eV": 4.26, "bare_electron_affinity_eV": 2.68}, "film": {"formula": "NbGa3", "space_group": "I4/mmm", "lattice_lengths_A": [3.779, 3.779, 8.69], "face": "(001)", "cells_in_the_ending": 1, "outer_planes_before_relaxing": "NbGa, Ga₂ at 2.2 Å", "on_the_relaxed_bare_face": "each element's outermost atom lies at a depth of 0.0 Å for Ga and 0.5 Å for Nb", "note": "The lattice lengths are the unstrained crystal's, and the bare levels the strained film's.", "bare_work_function_eV": 4.38}, "fit": "6 cells of NbGa₃(001) on 5 of BaMg₂As₂(0001), with [010] along [1-100], in 86.4 Å² and 147 atoms; the film is strained by +2.4% and −1.5% in the plane and −0.1% along its normal", "values": {"electron_barrier_eV": 0.14, "hole_barrier_eV": 1.43, "work_of_separation_J_per_m2": 1.23, "shortest_distance_across_A": 2.58, "interface_dipole_eV": 1.55}, "standard_errors": {}, "definitions": {"electron_barrier_eV": "The substrate's conduction edge less the Fermi level.", "hole_barrier_eV": "The Fermi level less the substrate's valence edge.", "work_of_separation_J_per_m2": "The energy to part the interface into two relaxed slabs, with the film still strained.", "shortest_distance_across_A": "The shortest distance between an atom of the substrate and one of the film.", "interface_dipole_eV": "How far joining raises the film's levels against the substrate's, from where a common vacuum level puts them."}, "search": ["the learned potential PET-MAD, with D3's dispersion, relaxed 32 placings of 2 pairs of endings, and has a work of separation of 1.67 J/m² for this one", "BaMg₂As₂ ends, before relaxing and in one cell of its face, in Mg, As at 0.8 Å, Ba at 2.9 Å", "NbGa₃ ends, before relaxing and in one cell of its face, in NbGa, Ga₂ at 2.2 Å"], "other_endings": ["in the same DFT with NbGa₃ ending in Ga₂, NbGa at 2.2 Å, which ranks 0.40 J/m² behind: electron barrier 0.72 eV, hole barrier 0.86 eV, dipole +1.23 eV and work of separation 1.03 J/m², with a bare work function of 4.63 eV for NbGa₃ and Ga–As nearest across (its joined cell's furthest atom, of As, moved 0.35 Å)"], "bonding": "shortest distance across 2.58 Å (Ga–Mg, the film's atom first); contacts within 1.17 times their covalent radii and 0.7 Å of both atoms' shortest: Ga–Mg 6.9 per nm² at 2.58–2.85 Å, Nb–Mg 6.9 per nm² at 2.84–3.16 Å, Nb–As 8.1 per nm² at 3.05–3.26 Å", "structure": {"cell_A": [[0.0, 7.739, 0.0], [-11.17, -3.869, 0.0], [0.0, 0.0, 48.0]], "symbols": "Mg As Ba As Mg Mg As Ba As Mg Mg As Ba As Mg Mg As Ba As Mg Mg As Ba As Mg Mg As Ba As Mg Mg As Ba As Mg Mg As Ba As Mg Mg As Ba As Mg Mg As Ba As Mg Mg As Ba As Mg Mg As Ba As Mg Mg As Ba As Mg Mg As Ba As Mg Mg As Ba As Mg Ga Ga Nb Ga Ga Ga Nb Ga Ga Ga Nb Ga Ga Ga Nb Ga Ga Ga Nb Ga Ga Ga Nb Ga Ga Ga Nb Ga Ga Ga Nb Ga Ga Ga Nb Ga Ga Ga Nb Ga Ga Ga Nb Ga Ga Ga Nb Ga Ga Ga Nb Ga Ga Ga Nb Ga Ga Ga Nb Ga Ga Ga Nb Ga Ga Ga Nb Ga Ga Ga Nb Ga", "substrate_atoms": 75, "positions_from_the_learned_potential_A": [[-6.71, 1.29, 6.85], [-8.94, 2.58, 7.42], [-8.93, 0.0, 9.62], [-6.7, 1.29, 11.73], [-8.94, 2.58, 12.53], [-6.7, 1.29, 14.42], [-8.94, 2.58, 15.22], [-8.94, -0.0, 17.34], [-6.7, 1.29, 19.46], [-8.94, 2.58, 20.25], [-6.7, 1.29, 22.15], [-8.94, 2.58, 22.95], [-8.91, -0.0, 24.96], [-6.73, 1.27, 27.13], [-8.99, 2.39, 27.84], [-2.24, 1.29, 6.85], [-4.47, 2.58, 7.42], [-4.47, 0.0, 9.62], [-2.23, 1.29, 11.73], [-4.47, 2.58, 12.53], [-2.23, 1.29, 14.42], [-4.47, 2.58, 15.22], [-4.47, -0.0, 17.34], [-2.23, 1.29, 19.46], [-4.47, 2.58, 20.25], [-2.23, 1.29, 22.15], [-4.47, 2.58, 22.95], [-4.45, -0.01, 25.05], [-2.18, 1.19, 27.62], [-4.49, 2.63, 27.83], [-4.47, 5.16, 6.85], [-6.71, -1.29, 7.42], [-6.7, 3.87, 9.62], [-4.47, 5.16, 11.73], [-6.7, -1.29, 12.53], [-4.47, 5.16, 14.42], [-6.7, -1.29, 15.22], [-6.7, 3.87, 17.34], [-4.47, 5.16, 19.46], [-6.7, -1.29, 20.25], [-4.47, 5.16, 22.15], [-6.7, -1.29, 22.95], [-6.73, 3.87, 25.05], [-4.43, 5.14, 27.13], [-6.67, -1.24, 27.83], [-8.94, -2.58, 6.85], [-0.0, 2.58, 7.42], [-11.17, -3.86, 9.62], [-8.94, -2.58, 11.73], [0.0, 2.58, 12.53], [-8.94, -2.58, 14.42], [0.0, 2.58, 15.22], [0.0, 0.0, 17.34], [-8.94, -2.58, 19.46], [0.0, 2.58, 20.25], [-8.94, -2.58, 22.15], [0.0, 2.58, 22.95], [-0.0, 0.04, 25.06], [-8.99, -2.68, 27.61], [-11.17, -1.08, 27.75], [-0.0, 5.16, 6.85], [-2.24, 6.45, 7.42], [-2.23, 3.87, 9.62], [0.0, 5.16, 11.73], [-2.23, 6.45, 12.53], [0.0, 5.16, 14.42], [-2.23, 6.45, 15.22], [-2.23, 3.87, 17.34], [0.0, 5.16, 19.46], [-2.23, 6.45, 20.25], [0.0, 5.16, 22.15], [-2.23, 6.45, 22.95], [-2.26, 3.87, 24.96], [-11.17, 1.3, 26.96], [-2.18, 6.25, 27.84], [-1.87, 4.97, 40.92], [-3.73, 3.03, 41.15], [-3.73, 4.96, 38.71], [-1.87, 3.03, 38.88], [-3.73, 3.03, 36.62], [-1.87, 4.97, 36.61], [-1.86, 3.04, 34.42], [-3.72, 4.96, 34.45], [-1.87, 4.89, 32.21], [-3.72, 3.02, 32.24], [-0.0, 1.07, 30.05], [-1.92, 3.07, 29.79], [-1.87, 1.1, 40.92], [-3.73, -0.83, 41.15], [-3.73, 1.09, 38.71], [-1.87, 6.9, 38.88], [-3.73, -0.84, 36.62], [-1.87, 1.1, 36.61], [-1.86, 6.89, 34.43], [-3.72, 1.1, 34.47], [-1.87, 1.14, 32.27], [-3.74, -0.86, 32.29], [-0.0, 4.95, 30.01], [-1.86, 6.85, 30.35], [-5.59, 4.97, 40.92], [-7.45, 3.03, 41.15], [-7.45, 4.96, 38.71], [-5.59, 3.03, 38.88], [-7.45, 3.03, 36.62], [-5.59, 4.97, 36.61], [-5.59, 3.03, 34.45], [-7.46, 4.96, 34.47], [-5.6, 4.96, 32.28], [-7.44, 3.01, 32.29], [-3.65, 1.08, 30.22], [-5.62, 3.03, 30.17], [-5.59, 1.1, 40.92], [-7.45, -0.83, 41.15], [-7.45, 1.09, 38.71], [-5.59, -0.84, 38.88], [-7.45, -0.84, 36.62], [-5.59, 1.1, 36.61], [-5.59, -0.84, 34.45], [-7.45, 1.09, 34.45], [-5.58, 1.09, 32.28], [-7.45, -0.85, 32.24], [-3.8, 4.95, 30.11], [-5.55, -0.84, 30.18], [-9.32, -2.77, 40.92], [-0.01, 6.9, 41.15], [-0.0, 1.09, 38.71], [-9.31, 3.03, 38.88], [-0.01, 6.9, 36.62], [-9.32, -2.77, 36.61], [-9.32, 3.02, 34.43], [-0.0, 1.1, 34.44], [-9.31, -2.73, 32.27], [-0.0, 6.89, 32.27], [-7.37, 1.08, 30.11], [-9.32, 2.98, 30.35], [-9.32, 1.1, 40.92], [-0.01, 3.03, 41.15], [-0.0, 4.96, 38.71], [-9.31, -0.84, 38.88], [-0.01, 3.03, 36.62], [-9.32, 1.1, 36.61], [-9.32, -0.83, 34.42], [-0.0, 4.95, 34.42], [-9.31, 1.02, 32.21], [-0.0, 3.01, 32.14], [-7.52, 4.95, 30.22], [-9.25, -0.8, 29.79]], "relaxed_positions_A": [[-6.71, 1.29, 6.85], [-8.94, 2.58, 7.42], [-8.93, 0.0, 9.62], [-6.7, 1.29, 11.73], [-8.94, 2.58, 12.53], [-6.7, 1.29, 14.42], [-8.94, 2.58, 15.22], [-8.94, 0.0, 17.34], [-6.7, 1.29, 19.46], [-8.94, 2.58, 20.25], [-6.7, 1.29, 22.15], [-8.94, 2.58, 22.95], [-8.92, -0.01, 24.97], [-6.74, 1.24, 27.08], [-8.97, 2.34, 27.83], [-2.24, 1.29, 6.85], [-4.47, 2.58, 7.42], [-4.47, 0.0, 9.62], [-2.23, 1.29, 11.73], [-4.47, 2.58, 12.53], [-2.23, 1.29, 14.42], [-4.47, 2.58, 15.22], [-4.47, 0.0, 17.34], [-2.23, 1.29, 19.46], [-4.47, 2.58, 20.25], [-2.23, 1.29, 22.15], [-4.47, 2.58, 22.95], [-4.45, -0.03, 25.09], [-2.16, 1.15, 27.62], [-4.47, 2.58, 27.82], [-4.47, 5.16, 6.85], [-6.71, -1.29, 7.42], [-6.7, 3.87, 9.62], [-4.47, 5.16, 11.73], [-6.7, -1.29, 12.53], [-4.47, 5.16, 14.42], [-6.7, -1.29, 15.22], [-6.7, 3.87, 17.34], [-4.47, 5.16, 19.46], [-6.7, -1.29, 20.25], [-4.47, 5.16, 22.15], [-6.7, -1.29, 22.95], [-6.72, 3.84, 25.09], [-4.43, 5.11, 27.09], [-6.7, -1.29, 27.83], [-8.94, -2.58, 6.85], [-0.0, 2.58, 7.42], [-11.17, -3.86, 9.62], [-8.94, -2.58, 11.73], [0.0, 2.58, 12.53], [-8.94, -2.58, 14.42], [0.0, 2.58, 15.22], [0.0, 0.0, 17.34], [-8.94, -2.58, 19.46], [0.0, 2.58, 20.25], [-8.94, -2.58, 22.15], [0.0, 2.58, 22.95], [-0.0, 0.05, 25.14], [-9.01, -2.72, 27.61], [-11.17, -1.08, 27.77], [-0.0, 5.16, 6.85], [-2.24, 6.45, 7.42], [-2.23, 3.87, 9.62], [0.0, 5.16, 11.73], [-2.23, 6.45, 12.53], [0.0, 5.16, 14.42], [-2.23, 6.45, 15.22], [-2.23, 3.87, 17.34], [0.0, 5.16, 19.46], [-2.23, 6.45, 20.25], [0.0, 5.16, 22.15], [-2.23, 6.45, 22.95], [-2.25, 3.86, 24.97], [-11.17, 1.28, 26.94], [-2.2, 6.2, 27.83], [-1.87, 4.99, 40.99], [-3.73, 3.06, 41.22], [-3.72, 4.99, 38.78], [-1.86, 3.05, 38.94], [-3.73, 3.06, 36.69], [-1.87, 4.99, 36.68], [-1.85, 3.06, 34.48], [-3.72, 4.99, 34.47], [-1.86, 4.94, 32.27], [-3.74, 3.06, 32.27], [-0.0, 1.1, 30.05], [-1.91, 3.1, 29.86], [-1.87, 1.12, 40.99], [-3.73, -0.81, 41.22], [-3.72, 1.12, 38.78], [-1.86, 6.92, 38.94], [-3.73, -0.81, 36.69], [-1.87, 1.12, 36.68], [-1.86, 6.92, 34.49], [-3.72, 1.12, 34.5], [-1.88, 1.16, 32.32], [-3.74, -0.82, 32.33], [-0.0, 4.98, 30.04], [-1.85, 6.9, 30.29], [-5.59, 4.99, 40.99], [-7.45, 3.06, 41.22], [-7.45, 4.99, 38.78], [-5.59, 3.05, 38.94], [-7.45, 3.06, 36.69], [-5.59, 4.99, 36.68], [-5.58, 3.06, 34.52], [-7.46, 4.99, 34.5], [-5.58, 4.99, 32.32], [-7.43, 3.05, 32.33], [-3.66, 1.13, 30.27], [-5.65, 3.08, 30.11], [-5.59, 1.12, 40.99], [-7.45, -0.81, 41.22], [-7.45, 1.12, 38.78], [-5.59, -0.82, 38.94], [-7.45, -0.81, 36.69], [-5.59, 1.12, 36.68], [-5.59, -0.81, 34.52], [-7.45, 1.12, 34.47], [-5.59, 1.12, 32.32], [-7.44, -0.81, 32.27], [-3.78, 4.98, 30.16], [-5.52, -0.8, 30.11], [-9.32, -2.75, 40.99], [-0.0, 6.93, 41.22], [-0.0, 1.12, 38.78], [-9.31, 3.05, 38.94], [-0.0, 6.92, 36.69], [-9.31, -2.75, 36.68], [-9.32, 3.06, 34.49], [-0.0, 1.13, 34.46], [-9.29, -2.71, 32.32], [-0.0, 6.92, 32.3], [-7.39, 1.11, 30.16], [-9.33, 3.03, 30.29], [-9.32, 1.12, 40.99], [-0.0, 3.06, 41.22], [-0.0, 4.99, 38.78], [-9.31, -0.82, 38.94], [-0.0, 3.06, 36.69], [-9.31, 1.12, 36.68], [-9.33, -0.81, 34.49], [-0.0, 4.99, 34.45], [-9.32, 1.07, 32.27], [-0.0, 3.05, 32.15], [-7.51, 4.99, 30.27], [-9.26, -0.77, 29.86]], "largest_force_eV_per_A": 0.056}, "run_times": ["structure search with the learned potential PET-MAD and D3 (147 atoms): 183 s on 16 vCPUs (Intel Xeon).", "r²SCAN+rVV10 potentials and edges of a bulk crystal in our DFT code (5 atoms): 4 s on 16 vCPUs (AMD EPYC).", "HSE06 band edges of a bulk crystal in our DFT code (5 atoms): 6 s on 16 vCPUs (AMD EPYC).", "r²SCAN+rVV10 relaxation of a slab in our DFT code, 5 runs (72 to 147 atoms): 110 to 716 s each on 16 vCPUs (Intel Xeon).", "r²SCAN+rVV10 single point of a slab in our DFT code, 5 runs (72 to 147 atoms): 117 to 716 s each on 16 vCPUs (Intel Xeon)."]}